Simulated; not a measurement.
{"property": "how strain changes a point defect's energies", "host": "wurtzite GaN", "formula": "GaN", "defect": "an interstitial Ru", "symbol": "Ru_i", "method": "Plane-wave PAW DFT, in a supercell of 156 sites with one k-point away from Γ, Gaussian smearing of 0.01 eV and no symmetry, at 0 K and without vibrations, dispersion or spin–orbit coupling. Each charge starts from its own lowest site, structure and spin, which a search of many sites, rebonded shapes and random moves had found in r²SCAN and HSE06, without strain. HSE06 relaxed the atoms to 0.005 eV/Å without strain, and to 0.01 at each strain of the series. DD-r²SCAN and r²SCAN each moved the atoms again, without strain. Each method has its own lattice and elastic constants, and its cutoff's middle is 510 eV in HSE06, 570 eV in DD-r²SCAN and 570 eV in r²SCAN. DD-r²SCAN is a dielectric-dependent global hybrid on r²SCAN, whose 18.4% of exact exchange is the inverse of r²SCAN's optical permittivity. G₀W₀ gives only the slope of the host's gap, on r²SCAN's orbitals and lattice and among 6×6×2 k-points, and warned that its gap or screening isn't converged. Each relaxed cell was searched for lower electronic states. A strained one starts from the unstrained structure and magnetic order, so another form may come lower under strain. Dipoles come from the stress less the perfect supercell's, averaged over the defect's own symmetry. Charged formation energies have Kumagai and Oba's correction, with r²SCAN's static permittivity and its slope in the strain. Their dipoles take the band edge's own slope, in place of the program's estimated offset.", "known_error": "Against measurements, and as a share of their mean size, HSE06 missed the volumes of 12 dopants in Si, Ge, GaAs and diamond by 20% on average, the pressure shifts of 16 levels in Si, Ge, GaAs and InP by 19%, and the traceless dipoles of 6 defects in Si and diamond by 26%, with every clear sign right. Most of those levels' shifts are largely the band's own. No other host was checked, and so no oxide or nitride.", "definitions": "Strain and stress are positive in tension. The conventional cell's a lies along x and its b in the plane of x and y, and tensors are listed as xx, yy, zz, yz, xz and xy. The elastic dipole is minus the formation energy's slope in the strain, with the atoms' chemical potentials fixed. The relaxation volume is that energy's slope in the pressure, where 1 Å³ is 6.24 meV/GPa. It's the crystal's change of volume at a fixed number of sites. An atom's listed neighbours are only its nearest, and may leave out bonds that are over about a tenth longer. A charged defect's values depend on where its electrons go, and have the Fermi level tied to the valence band's top unless they name the conduction band. Where a strain splits either edge, dipoles and slopes take its mean, while the series takes the highest valence state and the lowest conduction one. Under biaxial strain the crystal is a film on the named plane with a free face, and under uniaxial stress a bar along the named direction with free sides, both by linear elasticity. Slopes are for the printed orientation under each equivalent plane or direction. The series takes at each sign the one that lowers the energy most, as if the defect could turn. Each charge is oriented and turned by itself, so the difference of two charges' printed slopes needn't be a level's. The values hold only for the printed form and its copies under the host's symmetry. Any form on an unlike site or along an unlike bond (basal instead of along c, or the reverse) wasn't strained, though it can lie close in energy and have slopes of the other sign.", "notes": ["At the charge 0: Another spin lay close in the search, so the spin is uncertain.", "In DD-r²SCAN the program doubted the state or energy of the charge 0 (lower_magnetic_state)."], "host_crystal": {"space_group": "P6_3mc", "a_b_c_Å": {"HSE06": [3.185, 3.185, 5.178], "DD-r²SCAN": [3.171, 3.171, 5.157], "r²SCAN": [3.184, 3.184, 5.184]}, "volume_per_atom_Å3": {"HSE06": 11.37, "DD-r²SCAN": 11.23, "r²SCAN": 11.38}, "bulk_modulus_GPa": {"HSE06": 199, "DD-r²SCAN": 209, "r²SCAN": 196}, "elastic_constants_in_HSE06_GPa": {"C11": 368, "C12": 134, "C13": 96, "C33": 402, "C44": 101, "C66": 117}, "band_gap_eV": {"HSE06": 3.22, "DD-r²SCAN": 3.81, "r²SCAN": 2.37}, "gap_under_pressure_meV_per_GPa": {"HSE06": 38.6, "DD-r²SCAN": 37.6, "r²SCAN": 35.7, "G₀W₀": 46.2}, "dipole_to_add_per_unit_charge_for_the_conduction_band_in_HSE06_eV": [5.9, 5.9, 11.2, 0.0, 0.0, 0.0]}, "states": [{"charge": 2, "net_spin_μB": 0, "structure_in_HSE06": {"point_group_within_0.1_Å": "3m", "in_words": "One Ru lies between the sites, with 6 N at 2.19 to 2.24 Å, 3 Ga at 2.29 to 2.30 Å and 3 Ga at 2.72 to 2.73 Å. The host's other largest moves are Ga by 0.33 Å, Ga by 0.32 Å and Ga by 0.32 Å.", "nearest_atoms_Å": ["Ru 0.00 0.00 0.00", "N -1.58 -0.91 1.22", "N 0.00 1.82 1.22", "N 1.58 -0.91 1.22", "N 0.00 -1.81 -1.31", "N -1.57 0.91 -1.30", "N 1.57 0.91 -1.30", "Ga 1.85 -1.07 -0.83", "Ga 0.00 2.14 -0.83", "Ga -1.85 -1.07 -0.83", "Ga 0.00 -1.91 1.93", "Ga -1.66 0.95 1.93", "Ga 1.66 0.96 1.94"]}, "Bader_charges_and_volumes_in_HSE06": "Ru +0.65 e and 11.9 Å³; the perfect host's Ga +1.69 e and 9.1 Å³; the perfect host's N -1.69 e and 13.7 Å³", "elastic_dipole_eV": {"HSE06": [20.7, 20.7, 7.2, 0.0, 0.0, 0.0], "DD-r²SCAN": [21.9, 21.9, 8.0, 0.0, 0.0, 0.0], "r²SCAN": [22.1, 22.1, 8.6, 0.0, 0.0, 0.0]}, "relaxation_volume_Å3": {"HSE06": 13.0, "DD-r²SCAN": 13.2, "r²SCAN": 14.3}, "relaxation_volume_with_the_Fermi_level_at_the_conduction_band_Å3": {"HSE06": 25.4, "DD-r²SCAN": 25.3, "r²SCAN": 25.8}, "slopes_of_the_formation_energy": {"meV_per_%_of_biaxial_strain": {"(0 0 1)": {"HSE06": -380, "DD-r²SCAN": -400, "r²SCAN": -401}}, "meV_per_%_of_strain_under_uniaxial_stress": {"[1 0 0], [1 1 0], [0 1 0]": {"HSE06": -129, "DD-r²SCAN": -135, "r²SCAN": -135}}}}, {"charge": 0, "net_spin_μB": 0, "structure_in_HSE06": {"point_group_within_0.1_Å": "m", "in_words": "One Ru lies between the sites, with 1 N at 1.81 Å, 2 N at 2.23 to 2.24 Å, 2 Ga at 2.24 Å and 2 Ga at 2.47 to 2.61 Å. One N has 1 Ru at 1.81 Å and 2 Ga at 1.85 to 1.92 Å, and lies 0.58 Å from a site of N, which in the perfect crystal has 4 neighbours at a mean 1.95 Å. The host's other largest moves are Ga by 0.39 Å, Ga by 0.39 Å and Ga by 0.32 Å.", "nearest_atoms_Å": ["N 0.79 0.45 -0.06", "Ru -0.79 -0.45 0.06", "Ga 2.12 1.22 0.96", "Ga 0.48 0.28 -1.94", "N -1.32 -2.60 0.28", "Ga -1.40 1.39 1.19", "Ga 0.50 -1.90 1.18", "N -2.92 0.18 0.28", "Ga -2.89 -1.66 1.02"]}, "Bader_charges_and_volumes_in_HSE06": "Ru -0.02 e and 15.3 Å³; N -1.37 e and 12.5 Å³", "elastic_dipole_eV": {"HSE06": [23.8, 23.3, 31.2, -1.0, -1.7, 0.4], "DD-r²SCAN": [25.0, 24.3, 32.4, -1.0, -1.8, 0.6], "r²SCAN": [24.0, 23.5, 31.6, -1.0, -1.7, 0.5]}, "relaxation_volume_Å3": {"HSE06": 21.0, "DD-r²SCAN": 20.9, "r²SCAN": 21.5}, "slopes_of_the_formation_energy": {"meV_per_%_of_biaxial_strain": {"(0 0 1)": {"HSE06": -321, "DD-r²SCAN": -335, "r²SCAN": -326}}, "meV_per_%_of_strain_under_uniaxial_stress": {"[1 0 0], [1 1 0]": {"HSE06": -112, "DD-r²SCAN": -117, "r²SCAN": -114}, "[0 1 0]": {"HSE06": -102, "DD-r²SCAN": -104, "r²SCAN": -103}}}}], "levels": [{"transition": "(+2/0)", "above_the_valence_band_eV": {"HSE06": 2.57, "DD-r²SCAN": 2.85, "r²SCAN": 1.91}, "growth_of_its_distance_from_the_valence_band_meV_per_GPa": {"HSE06": 25, "DD-r²SCAN": 24, "r²SCAN": 22}, "growth_of_its_distance_from_the_conduction_band_meV_per_GPa": {"HSE06": 14, "DD-r²SCAN": 14, "r²SCAN": 13}}], "agreement_of_the_methods": "Each of the defect's volumes and slopes has 3 methods. Of the 10 that aren't close to zero, they agree on every sign, and their range is a median 4% of the largest size. They agree on the order of the charges' volumes.", "series_in_HSE06": {"hydrostatic_pressure": {"volume_change_%": [-1.5, 0.0, 1.5], "pressure_GPa": [3.09, 0.0, -2.88], "band_gap_eV": [3.341, 3.225, 3.11], "charge_+2": {"change_in_formation_energy_meV": [248, 0, -237], "the_same_at_the_conduction_band_meV": [480, 0, -467], "mean_distance_from_Ru_to_its_6_nearest_N_Å": [2.205, 2.216, 2.226]}, "charge_0": {"change_in_formation_energy_meV": [399, 0, -385], "mean_distance_from_Ru_to_its_1_nearest_N_Å": [1.807, 1.809, 1.811]}, "(+2/0)_above_the_valence_band_eV": [2.648, 2.573, 2.499]}, "biaxial_strain_on_(0 0 1)": {"strain_%": [-2.0, -1.0, 0.0, 1.0, 2.0], "stress_GPa": [-9.77, -4.71, 0.0, 4.37, 8.4], "volume_change_per_unit_strain": 1.52, "band_gap_eV": [3.321, 3.282, 3.225, 3.094, 2.944], "rise_of_the_valence_top_beyond_its_mean_slope_meV": [15, 4, 0, 62, 137], "charge_+2": {"change_in_formation_energy_meV": [806, 392, 0, -253, -473], "the_same_at_the_conduction_band_meV": [998, 506, 0, -515, -1035], "mean_distance_from_Ru_to_its_6_nearest_N_Å": [2.195, 2.205, 2.216, 2.227, 2.237]}, "charge_0": {"change_in_formation_energy_meV": [640, 321, 0, -320, -638], "mean_distance_from_Ru_to_its_1_nearest_N_Å": [1.799, 1.804, 1.809, 1.814, 1.819]}, "(+2/0)_above_the_valence_band_eV": [2.49, 2.537, 2.573, 2.539, 2.49]}, "uniaxial_stress_along_[1 0 0]_unless_another_is_named": {"strain_%": [-1.0, 0.0, 1.0], "stress_GPa": [-3.15, 0.0, 3.02], "volume_change_per_unit_strain": 0.52, "band_gap_eV": [3.206, 3.225, 3.166], "rise_of_the_valence_top_beyond_its_mean_slope_meV": [39, 0, 36], "charge_+2": {"change_in_formation_energy_meV": [208, 0, -58], "the_same_at_the_conduction_band_meV": [170, 0, -176], "mean_distance_from_Ru_to_its_6_nearest_N_Å": [2.212, 2.216, 2.22]}, "charge_0": {"direction": ["[0 1 0]", null, "[1 0 0]"], "change_in_formation_energy_meV": [100, 0, -118], "mean_distance_from_Ru_to_its_1_nearest_N_Å": [1.814, 1.809, 1.814]}, "(+2/0)_above_the_valence_band_eV": [2.518, 2.573, 2.542]}}, "run_times": ["HSE06 relaxation and search for lower states of the perfect supercell, in the DFT code (156 atoms): 30 s on one H200.", "HSE06 relaxation and search for lower states, in the DFT code, 2 runs (157 atoms): 29 to 54 s each on one H200.", "HSE06 relaxations and searches for lower states under strain of the perfect supercell, in the DFT code, 4 runs (156 atoms): 46 to 88 s each on one H200.", "HSE06 relaxations and searches for lower states under strain, in the DFT code, 2 runs (157 atoms): 177 to 478 s each on one H200.", "DD-r²SCAN relaxation and search for lower states of the perfect supercell, in the DFT code (156 atoms): 40 s on one H200.", "DD-r²SCAN relaxation and search for lower states, in the DFT code, 2 runs (157 atoms): 49 to 173 s each on one H200.", "r²SCAN relaxation and search for lower states of the perfect supercell, in the DFT code (156 atoms): 181 s on 8 vCPUs (AMD EPYC).", "r²SCAN relaxation and search for lower states, in the DFT code, 2 runs (157 atoms): 383 to 494 s each on 8 vCPUs (AMD EPYC, Intel Xeon)."]}